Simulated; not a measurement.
{"material": "Fm-3m LuN(100) on F-43m ZnSe(110)", "family": "junctions of semiconductors and insulators", "design": {"substrate": "ZnSe", "film": "LuN", "fit": 1}, "method": "One abrupt interface between two stoichiometric slabs in vacuum, at 0 K, with the film strained to the substrate. Indices are on the axes of each space group's standard setting. Each crystal was relaxed beforehand in r²SCAN+rVV10 in VASP. The learned potential PET-MAD ranked its faces and endings, and with D3 chose the arrangement, and but for magnetic metals and some other magnets set the film's thinning and inner displacements and each slab's far face, which DFT holds as they are. r²SCAN+rVV10 in our DFT code (PAW, 480 eV, dipole correction) relaxed up to 6 Å on each side of the interface, and the same atoms of each slab alone, for up to three pairs of endings. The values are those of the pair with the highest work of separation less the cost of its two cuts, which is the potential's less what the bare slabs gain in DFT. Band edges are those of the unstrained bulk crystals in HSE06, plus any spin–orbit shift from r²SCAN in VASP, lined up by the atoms' potentials in each slab's middle, and followed to the interface along any field there.", "check_against_measurements": {"summary": "The valence offsets were compared with published measurements on 103 pairs, whatever face was measured, and the conduction offsets on 40, many of them derived from measured gaps. They were 0.91 and 0.93 eV off (root mean square). Half of the valence offsets were within 0.38 eV, but 19 missed by over 1 eV, and the worst by 3.9 eV. Sorted afterwards, those with a face that is said to be made neutral by a partly filled plane, or with a warning of a field, did no better than predicting no change, and those with a gap of over 6 eV were about 1.2 eV off. The work and the dipole are unchecked. About a fifth of the library was added after this comparison: most of its magnets, ordered alloys and semimetals, every crystal of over 24 atoms, and those with Pr, Nd or a noble gas.", "properties": {"valence offset": {"bar": "missed, with a mean error in a change of 0.92 eV, against a bar of 0.35 and 1.76 for predicting no change", "least_change_taken_as_resolved": "0.95 eV"}, "conduction offset": {"bar": "missed, with a mean error in a change of 0.70 eV, against a bar of 0.35 and 1.42 for predicting no change", "least_change_taken_as_resolved": "0.95 eV"}}}, "known_limit": "Where our DFT code holds a lanthanide's 4f shell in the core, it uses pslibrary's PAW files with an added f projector. That projector was set by agreement with VASP, so a repeat in VASP isn't wholly independent. Our DFT code often warns that a k-mesh, which is shifted off Γ, lacks the crystal's symmetry. For 107 bulk crystals with that warning, the HSE06 gaps were within 0.1 eV of VASP's. Its effect on the slabs is untested.", "warnings": ["The 4f electrons of Lu are held in the core, as for a trivalent atom, by pslibrary's PAW files with an added f projector that was set by agreement with VASP.", "Nothing tests how far the two crystals would react in time, or whether this interface could be grown. Other faces, endings or oxygen contents can give very different values."], "substrate": {"formula": "ZnSe", "space_group": "F-43m", "lattice_lengths_A": [5.645, 5.645, 5.645], "face": "(110)", "cells_in_the_ending": 1, "outer_planes_before_relaxing": "ZnSe, ZnSe at 2.0 Å", "on_the_relaxed_bare_face": "each element's outermost atom lies at a depth of 0.0 Å for Se and 0.6 Å for Zn", "hse06_gap_eV": 2.34, "r2scan_rvv10_gap_without_spin_orbit_coupling_eV": 1.87, "spin_orbit_coupling_included": true, "bare_ionisation_energy_eV": 6.18, "bare_electron_affinity_eV": 3.84}, "film": {"formula": "LuN", "space_group": "Fm-3m", "lattice_lengths_A": [4.716, 4.716, 4.716], "face": "(100)", "cells_in_the_ending": 1, "outer_planes_before_relaxing": "LuN, LuN at 2.4 Å", "on_the_relaxed_bare_face": "each element's outermost atom lies at a depth of 0.0 Å for Lu and 0.0 Å for N", "note": "The lattice lengths are the unstrained crystal's, and the bare levels the strained film's.", "hse06_gap_eV": 1.06, "r2scan_rvv10_gap_without_spin_orbit_coupling_eV": 0.58, "spin_orbit_coupling_included": true, "bare_ionisation_energy_eV": 4.05, "bare_electron_affinity_eV": 2.99}, "fit": "6 cells of LuN(100) on 3 of ZnSe(110), with [011] along [1-1-2], in 67.6 Å² and 180 atoms; the film is strained by +3.7% and −2.3% in the plane and −0.1% along its normal", "values": {"valence_offset_eV": 0.38, "conduction_offset_eV": -0.9, "work_of_separation_J_per_m2": 0.61, "shortest_distance_across_A": 2.08, "interface_dipole_eV": -1.75, "alignment": "straddling (type I), with the lower conduction edge in LuN and the higher valence edge in LuN"}, "standard_errors": {}, "definitions": {"valence_offset_eV": "The film's valence edge less the substrate's.", "conduction_offset_eV": "The film's conduction edge less the substrate's.", "work_of_separation_J_per_m2": "The energy to part the interface into two relaxed slabs, with the film still strained.", "shortest_distance_across_A": "The shortest distance between an atom of the substrate and one of the film.", "interface_dipole_eV": "How far joining raises the film's levels against the substrate's, from where a common vacuum level puts them."}, "search": ["the learned potential PET-MAD, with D3's dispersion, relaxed 32 placings, and has a work of separation of 0.76 J/m² for this one", "ZnSe ends, before relaxing and in one cell of its face, in ZnSe, ZnSe at 2.0 Å", "LuN ends, before relaxing and in one cell of its face, in LuN, LuN at 2.4 Å"], "other_endings": [], "bonding": "shortest distance across 2.08 Å (N–Zn, the film's atom first); contacts within 1.17 times their covalent radii and 0.7 Å of both atoms' shortest: N–Zn 3.0 per nm² at 2.08 Å, Lu–Se 4.4 per nm² at 2.81–2.94 Å, Lu–Zn 1.5 per nm² at 3.58 Å", "structure": {"cell_A": [[3.991, 5.645, 0.0], [-7.983, 5.645, 0.0], [0.0, 0.0, 56.0]], "symbols": "Zn Se Zn Se Zn Se Zn Se Zn Se Zn Se Zn Se Zn Se Zn Se Zn Se Zn Se Zn Se Zn Se Zn Se Zn Se Zn Se Zn Se Zn Se Zn Se Zn Se Zn Se Zn Se Zn Se Zn Se Zn Se Zn Se Zn Se Zn Se Zn Se Zn Se Lu N Lu N Lu N Lu N Lu N Lu N Lu N Lu N Lu N Lu N Lu N Lu N Lu N Lu N Lu N Lu N Lu N Lu N Lu N Lu N Lu N Lu N Lu N Lu N Lu N Lu N Lu N Lu N Lu N Lu N Lu N Lu N Lu N Lu N Lu N Lu N Lu N Lu N Lu N Lu N Lu N Lu N Lu N Lu N Lu N Lu N Lu N Lu N Lu N Lu N Lu N Lu N Lu N Lu N Lu N Lu N Lu N Lu N Lu N Lu N", "substrate_atoms": 60, "positions_from_the_learned_potential_A": [[-2.0, 8.88, 7.78], [-3.99, 4.36, 7.15], [-3.99, 5.63, 9.22], [-2.0, 7.05, 9.32], [-1.99, 8.48, 11.32], [-3.99, 9.9, 11.27], [-3.99, 5.64, 13.29], [-2.0, 7.06, 13.29], [-2.0, 8.47, 15.28], [-3.99, 9.88, 15.28], [-3.99, 5.64, 17.28], [-2.0, 7.06, 17.28], [-2.0, 8.47, 19.27], [-3.99, 9.88, 19.27], [-4.02, 5.58, 21.33], [-2.01, 6.97, 21.21], [-1.97, 8.33, 23.2], [-3.94, 9.81, 23.17], [-4.26, 5.45, 25.53], [-2.14, 6.81, 25.09], [1.99, 3.24, 7.78], [-3.99, 10.0, 7.15], [-3.99, 11.28, 9.22], [-5.99, 7.05, 9.32], [2.0, 2.83, 11.32], [0.0, 4.25, 11.27], [0.0, 0.0, 13.29], [-5.99, 7.06, 13.29], [2.0, 2.82, 15.28], [0.0, 4.23, 15.28], [0.0, 0.0, 17.28], [-5.99, 7.06, 17.28], [2.0, 2.82, 19.27], [0.0, 4.23, 19.27], [-0.01, 0.02, 21.21], [-5.98, 7.04, 21.23], [1.96, 2.91, 23.1], [0.05, 4.34, 23.43], [0.04, 0.32, 24.68], [-5.94, 7.17, 25.09], [-2.0, 3.24, 7.78], [-0.0, 4.36, 7.15], [0.0, 5.63, 9.22], [2.0, 7.05, 9.32], [-1.99, 2.83, 11.32], [-3.99, 4.25, 11.27], [0.0, 5.64, 13.29], [-2.0, 1.41, 13.29], [-2.0, 2.82, 15.28], [-3.99, 4.23, 15.28], [0.0, 5.64, 17.28], [2.0, 7.06, 17.28], [-2.0, 2.82, 19.27], [-3.99, 4.23, 19.27], [0.02, 5.62, 21.32], [-1.99, 1.44, 21.27], [-1.95, 3.0, 23.14], [-4.07, 4.17, 23.4], [0.04, 5.95, 25.59], [-1.95, 1.52, 25.07], [-4.57, 5.27, 48.85], [-2.24, 5.74, 48.85], [-2.91, 10.44, 46.56], [-4.57, 5.27, 46.58], [-4.57, 5.27, 44.23], [-4.9, 7.62, 44.23], [-2.91, 10.45, 41.87], [-4.57, 5.27, 41.87], [-4.57, 5.27, 39.52], [-2.91, 10.45, 39.52], [-2.91, 10.45, 37.16], [-4.57, 5.27, 37.16], [-4.57, 5.27, 34.8], [-2.91, 10.45, 34.8], [-2.91, 10.45, 32.45], [-4.57, 5.27, 32.45], [-4.56, 5.28, 30.11], [-2.89, 10.46, 30.1], [-2.94, 10.44, 27.83], [-4.54, 5.24, 27.6], [-1.91, 3.39, 48.85], [0.42, 3.86, 48.85], [-0.24, 8.56, 46.56], [-1.91, 3.39, 46.58], [-1.91, 3.39, 44.23], [-2.24, 5.74, 44.23], [-0.25, 8.56, 41.87], [-1.91, 3.39, 41.87], [-1.91, 3.39, 39.52], [-0.25, 8.56, 39.52], [-0.25, 8.56, 37.16], [-1.91, 3.39, 37.16], [-1.91, 3.39, 34.8], [-0.25, 8.56, 34.8], [-0.25, 8.56, 32.45], [-1.91, 3.39, 32.45], [-1.92, 3.38, 30.11], [-0.24, 8.57, 30.05], [-0.25, 8.56, 27.76], [-1.91, 3.44, 27.88], [0.75, 1.51, 48.85], [-4.9, 7.62, 48.85], [2.42, 6.68, 46.56], [0.75, 1.51, 46.58], [0.75, 1.51, 44.23], [0.42, 3.86, 44.23], [2.41, 6.68, 41.87], [0.75, 1.51, 41.87], [0.75, 1.51, 39.52], [2.41, 6.68, 39.52], [2.41, 6.68, 37.16], [0.75, 1.51, 37.16], [0.75, 1.51, 34.8], [2.41, 6.68, 34.8], [2.41, 6.68, 32.45], [0.75, 1.51, 32.45], [0.76, 1.5, 30.13], [2.39, 6.67, 30.12], [2.46, 6.68, 27.79], [0.69, 1.5, 27.94], [-2.57, 8.09, 48.85], [-0.25, 8.57, 48.85], [-4.9, 7.62, 46.56], [-2.58, 8.1, 46.58], [-2.58, 8.09, 44.23], [-2.91, 10.45, 44.23], [-4.9, 7.62, 41.87], [-2.58, 8.09, 41.87], [-2.58, 8.09, 39.52], [-4.9, 7.62, 39.52], [-4.9, 7.62, 37.16], [-2.58, 8.09, 37.16], [-2.58, 8.09, 34.8], [-4.9, 7.62, 34.8], [-4.9, 7.62, 32.45], [-2.58, 8.09, 32.45], [-2.57, 8.09, 30.12], [-4.9, 7.61, 30.09], [-4.88, 7.71, 27.74], [-2.59, 8.18, 27.93], [0.09, 6.21, 48.85], [2.42, 6.68, 48.85], [-2.24, 5.74, 46.56], [0.09, 6.21, 46.58], [0.09, 6.21, 44.23], [-0.25, 8.56, 44.23], [-2.24, 5.74, 41.87], [0.09, 6.21, 41.87], [0.09, 6.21, 39.52], [-2.24, 5.74, 39.52], [-2.24, 5.74, 37.16], [0.09, 6.21, 37.16], [0.09, 6.21, 34.8], [-2.24, 5.74, 34.8], [-2.24, 5.74, 32.45], [0.09, 6.21, 32.45], [0.09, 6.2, 30.1], [-2.25, 5.75, 30.09], [-2.22, 5.74, 27.78], [0.08, 6.15, 27.72], [2.75, 4.33, 48.85], [-2.91, 10.45, 48.85], [0.42, 3.86, 46.56], [2.75, 4.33, 46.58], [2.75, 4.33, 44.23], [2.41, 6.68, 44.23], [0.42, 3.86, 41.87], [2.75, 4.33, 41.87], [2.75, 4.33, 39.52], [0.42, 3.86, 39.52], [0.42, 3.86, 37.16], [2.75, 4.33, 37.16], [2.75, 4.33, 34.8], [0.42, 3.86, 34.8], [0.42, 3.86, 32.45], [2.75, 4.33, 32.45], [2.74, 4.33, 30.11], [0.43, 3.87, 30.09], [0.4, 3.77, 27.82], [2.77, 4.34, 27.84]], "relaxed_positions_A": [[-2.0, 8.88, 7.78], [-3.99, 4.36, 7.15], [-3.99, 5.63, 9.22], [-2.0, 7.05, 9.32], [-1.99, 8.48, 11.32], [-3.99, 9.9, 11.27], [-3.99, 5.64, 13.29], [-2.0, 7.06, 13.29], [-2.0, 8.47, 15.28], [-3.99, 9.88, 15.28], [-3.99, 5.64, 17.28], [-2.0, 7.06, 17.28], [-2.0, 8.47, 19.27], [-3.99, 9.88, 19.27], [-4.03, 5.58, 21.35], [-2.01, 6.97, 21.2], [-1.98, 8.31, 23.2], [-3.94, 9.8, 23.15], [-4.28, 5.47, 25.56], [-2.16, 6.81, 25.09], [1.99, 3.24, 7.78], [-3.99, 10.0, 7.15], [-3.99, 11.28, 9.22], [-5.99, 7.05, 9.32], [2.0, 2.83, 11.32], [0.0, 4.25, 11.27], [0.0, 0.0, 13.29], [-5.99, 7.06, 13.29], [2.0, 2.82, 15.28], [0.0, 4.23, 15.28], [0.0, 0.0, 17.28], [-5.99, 7.06, 17.28], [2.0, 2.82, 19.27], [0.0, 4.23, 19.27], [-0.01, 0.03, 21.22], [-5.98, 7.04, 21.22], [1.95, 2.91, 23.11], [0.05, 4.36, 23.43], [0.04, 0.34, 24.63], [-5.96, 7.19, 25.1], [-2.0, 3.24, 7.78], [-0.0, 4.36, 7.15], [0.0, 5.63, 9.22], [2.0, 7.05, 9.32], [-1.99, 2.83, 11.32], [-3.99, 4.25, 11.27], [0.0, 5.64, 13.29], [-2.0, 1.41, 13.29], [-2.0, 2.82, 15.28], [-3.99, 4.23, 15.28], [0.0, 5.64, 17.28], [2.0, 7.06, 17.28], [-2.0, 2.82, 19.27], [-3.99, 4.23, 19.27], [0.03, 5.62, 21.33], [-2.0, 1.45, 21.27], [-1.95, 3.02, 23.16], [-4.09, 4.18, 23.41], [0.03, 6.03, 25.65], [-1.93, 1.53, 25.07], [-4.56, 5.26, 48.87], [-2.23, 5.73, 48.87], [-2.89, 10.43, 46.58], [-4.56, 5.26, 46.6], [-4.56, 5.26, 44.25], [-4.89, 7.61, 44.25], [-2.9, 10.43, 41.89], [-4.56, 5.26, 41.89], [-4.56, 5.26, 39.54], [-2.9, 10.43, 39.54], [-2.9, 10.43, 37.18], [-4.56, 5.26, 37.18], [-4.56, 5.26, 34.82], [-2.9, 10.43, 34.82], [-2.9, 10.43, 32.47], [-4.56, 5.26, 32.47], [-4.55, 5.28, 30.13], [-2.87, 10.46, 30.13], [-2.93, 10.44, 27.85], [-4.53, 5.22, 27.61], [-1.9, 3.38, 48.87], [0.43, 3.85, 48.87], [-0.23, 8.55, 46.58], [-1.9, 3.38, 46.6], [-1.9, 3.38, 44.25], [-2.23, 5.73, 44.25], [-0.24, 8.55, 41.89], [-1.9, 3.38, 41.89], [-1.9, 3.38, 39.54], [-0.24, 8.55, 39.54], [-0.24, 8.55, 37.18], [-1.9, 3.38, 37.18], [-1.9, 3.38, 34.82], [-0.24, 8.55, 34.82], [-0.24, 8.55, 32.47], [-1.9, 3.38, 32.47], [-1.91, 3.36, 30.12], [-0.23, 8.55, 30.07], [-0.25, 8.55, 27.79], [-1.9, 3.43, 27.92], [0.76, 1.5, 48.87], [-4.89, 7.61, 48.87], [2.43, 6.67, 46.58], [0.76, 1.5, 46.6], [0.76, 1.5, 44.25], [0.43, 3.85, 44.25], [2.43, 6.67, 41.89], [0.76, 1.5, 41.89], [0.76, 1.5, 39.54], [2.43, 6.67, 39.54], [2.43, 6.67, 37.18], [0.76, 1.5, 37.18], [0.76, 1.5, 34.82], [2.43, 6.67, 34.82], [2.43, 6.67, 32.47], [0.76, 1.5, 32.47], [0.78, 1.49, 30.14], [2.38, 6.66, 30.14], [2.47, 6.67, 27.81], [0.68, 1.48, 27.96], [-2.56, 8.08, 48.87], [-0.23, 8.55, 48.87], [-4.89, 7.61, 46.58], [-2.56, 8.08, 46.6], [-2.56, 8.08, 44.25], [-2.9, 10.43, 44.25], [-4.89, 7.61, 41.89], [-2.56, 8.08, 41.89], [-2.56, 8.08, 39.54], [-4.89, 7.61, 39.54], [-4.89, 7.61, 37.18], [-2.56, 8.08, 37.18], [-2.56, 8.08, 34.82], [-4.89, 7.61, 34.82], [-4.89, 7.61, 32.47], [-2.56, 8.08, 32.47], [-2.56, 8.08, 30.13], [-4.89, 7.59, 30.11], [-4.85, 7.72, 27.77], [-2.58, 8.19, 27.95], [0.1, 6.2, 48.87], [2.43, 6.67, 48.87], [-2.23, 5.73, 46.58], [0.1, 6.2, 46.6], [0.1, 6.2, 44.25], [-0.24, 8.55, 44.25], [-2.23, 5.73, 41.89], [0.1, 6.2, 41.89], [0.1, 6.2, 39.54], [-2.23, 5.73, 39.54], [-2.23, 5.73, 37.18], [0.1, 6.2, 37.18], [0.1, 6.2, 34.82], [-2.23, 5.73, 34.82], [-2.23, 5.73, 32.47], [0.1, 6.2, 32.47], [0.11, 6.19, 30.12], [-2.25, 5.74, 30.11], [-2.21, 5.7, 27.8], [0.08, 6.12, 27.73], [2.76, 4.32, 48.87], [-2.9, 10.44, 48.87], [0.43, 3.85, 46.58], [2.76, 4.32, 46.6], [2.76, 4.32, 44.25], [2.43, 6.67, 44.25], [0.43, 3.85, 41.89], [2.76, 4.32, 41.89], [2.76, 4.32, 39.54], [0.43, 3.85, 39.54], [0.43, 3.85, 37.18], [2.76, 4.32, 37.18], [2.76, 4.32, 34.82], [0.43, 3.85, 34.82], [0.43, 3.85, 32.47], [2.76, 4.32, 32.47], [2.75, 4.33, 30.13], [0.44, 3.86, 30.11], [0.41, 3.75, 27.84], [2.78, 4.33, 27.88]], "largest_force_eV_per_A": 0.029}, "run_times": ["structure search with the learned potential PET-MAD and D3 (180 atoms): 278 s on 16 vCPUs (AMD EPYC).", "r²SCAN+rVV10 potentials and edges of a bulk crystal in our DFT code (2 atoms): 5 s on 16 vCPUs (Intel Xeon).", "HSE06 band edges of a bulk crystal in our DFT code (2 atoms): 6 s on 16 vCPUs (AMD EPYC).", "r²SCAN+rVV10 potentials and edges of a bulk crystal in our DFT code (2 atoms): 7 s on 16 vCPUs (AMD EPYC).", "HSE06 band edges of a bulk crystal in our DFT code (2 atoms): 9 s on 16 vCPUs (AMD EPYC).", "r²SCAN+rVV10 relaxation of a slab in our DFT code, 2 runs (120 to 180 atoms): 426 to 4,598 s each on 16 vCPUs (Intel Xeon).", "r²SCAN+rVV10 single point of a slab in our DFT code, 2 runs (120 to 180 atoms): 321 to 2,546 s each on 16 vCPUs (Intel Xeon).", "r²SCAN+rVV10 relaxation of a slab in our DFT code (60 atoms): 54 s on 16 vCPUs (Intel Xeon).", "r²SCAN+rVV10 single point of a slab in our DFT code (60 atoms): 60 s on 16 vCPUs (Intel Xeon)."]}